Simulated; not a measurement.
{"material": "Fd-3m Bi₂Ru₂O₇(100) on Pa-3 MgTe₂(100)", "family": "metals on semiconductors and insulators", "design": {"substrate": "MgTe2", "film": "Bi2Ru2O7", "fit": 1}, "method": "One abrupt interface between two stoichiometric slabs in vacuum, at 0 K, with the film strained to the substrate. Indices are on the axes of each space group's standard setting. Each crystal was relaxed beforehand in r²SCAN+rVV10 in VASP. The learned potential PET-MAD ranked its faces and endings, and with D3 chose the arrangement, and but for magnetic metals and some other magnets set the film's thinning and inner displacements and each slab's far face, which DFT holds as they are. r²SCAN+rVV10 in our DFT code (PAW, 480 eV, dipole correction) relaxed up to 6 Å on each side of the interface, and the same atoms of each slab alone, for up to three pairs of endings. The values are those of the pair with the highest work of separation less the cost of its two cuts, which is the potential's less what the bare slabs gain in DFT. That pair's bare film is then compared, by its shape, with a table, made once beforehand, of the substrates that this library's calculations relaxed for the same cut of its face. Here the most like of them lies clearly above the lowest in a cell that tiles this one, of those with no more paired anions. So the film is also started from that lowest slab, strained to fit, and relaxed and run in the same way as the search's. It ends 0.30 J/m² lower, so the work of separation, the film's bare levels and the dipole are that film's. Band edges are those of the unstrained bulk crystals in HSE06, plus any spin–orbit shift, lined up by the atoms' potentials in each slab's middle, and followed to the interface along any field there. The spin–orbit shifts of MgTe₂ are from r²SCAN in VASP.", "check_against_measurements": {"summary": "The barriers were compared with published measurements on 249 pairs, whatever face was measured and with a pair's two barriers related by its measured gap, and were 0.45 eV off for electrons and 0.53 for holes (root mean square), with the largest misses on wide gaps. Their differences between two substrates under one metal beat predicting none, though for electrons only narrowly without the gaps of over 5 eV, but those between two metals on one substrate didn't: they were 0.44 eV off against 0.38, though 70% of those measured at 0.2 eV or more had the right sign. The works were compared with those of 62 pairs, mostly from liquid drops on ceramics or glass and then raised by 28% (the median by which the solid metals' calculated surface energies exceed their liquids' measured surface tensions), and were 0.76 J/m² too high on average, most of all on nitrides, SiC and diamond, and their differences were worse than predicting none (1.04 against 0.54 J/m²). The dipole is unchecked. Where two metals' barriers were calculated to differ by 0.65 eV or more, the measured difference was typically a third of that, so a ranking of metals is the calculation's, and may not hold in real contacts. The 25 electron barriers that were calculated at 0.6 eV or less, with 1.5 eV or more for holes, were 0.5 eV too low on average. About a fifth of the library was added after this comparison: most of its magnets, ordered alloys and semimetals, every crystal of over 24 atoms, and those with Pr, Nd or a noble gas. Eleven electron barriers with those metals, seven of them Cr's, were then 0.77 eV off, or 0.43 without Cr on BN, which was 2.2 eV too low. Three more were stopped unfinished.", "properties": {"electron barrier": {"bar": "missed, with an error in a change of substrate of 0.63 eV, against a bar of 0.40 and 1.31 for predicting no change", "least_change_taken_as_resolved": "0.65 eV"}, "hole barrier": {"bar": "missed, with an error in a change of substrate of 0.80 eV, against a bar of 0.40 and 1.71 for predicting no change", "least_change_taken_as_resolved": "0.8 eV"}}, "failed": {"a barrier's change between two metals on one substrate": "an error of 0.44 eV, against a bar of 0.40 and 0.38 for predicting no change", "work of separation": "an error in a change of 1.04 J/m², against a bar of 0.45 and 0.54 for predicting no change"}}, "known_limit": "Against measurements of liquid metals on crystals with a gap, this method's works of separation did worse than predicting no change. They are those of ideal, clean faces, and can be many times the measured ones, above all on diamond, SiC and nitrides.", "warnings": ["Nothing tests how far the two crystals would react in time, or whether this interface could be grown. Other faces, endings or oxygen contents can give very different values."], "caution": "Some of these results are doubtful; see the notes after them.", "substrate": {"formula": "MgTe2", "space_group": "Pa-3", "lattice_lengths_A": [7.043, 7.043, 7.043], "face": "(100)", "cells_in_the_ending": 1, "outer_planes_before_relaxing": "Te₂, Mg₂ at 0.8 Å, Te₂ at 1.6 Å", "on_the_relaxed_bare_face": "each element's outermost atom lies at a depth of 0.0 Å for Te and 1.1 Å for Mg", "hse06_gap_eV": 1.74, "r2scan_rvv10_gap_without_spin_orbit_coupling_eV": 1.33, "spin_orbit_coupling_included": true, "bare_ionisation_energy_eV": 5.51, "bare_electron_affinity_eV": 3.77}, "film": {"formula": "Bi2Ru2O7", "space_group": "Fd-3m", "lattice_lengths_A": [10.266, 10.266, 10.266], "face": "(100)", "cells_in_the_ending": 1, "outer_planes_before_relaxing": "BiRu, O at 0.8 Å, O₅ at 1.3 Å, O at 1.8 Å (the cut goes through a plane of Bi₂Ru₂, and leaves it partly filled, with BiRu)", "on_the_relaxed_bare_face": "each element's outermost atom lies at a depth of 0.0 Å for O, 0.8 Å for Bi and 1.5 Å for Ru", "note": "The lattice lengths are the unstrained crystal's, and the bare levels the strained film's.", "bare_work_function_eV": 5.0}, "fit": "1 cell of Bi₂Ru₂O₇(100) on 1 of MgTe₂(100), with [01-1] along [010], in 49.6 Å² and 97 atoms; the film is strained by −3.0% and −3.0% in the plane and +3.5% along its normal", "values": {"electron_barrier_eV": null, "hole_barrier_eV": null, "work_of_separation_J_per_m2": 0.46, "shortest_distance_across_A": 2.73, "interface_dipole_eV": null}, "standard_errors": {}, "definitions": {"electron_barrier_eV": "The substrate's conduction edge less the Fermi level.", "hole_barrier_eV": "The Fermi level less the substrate's valence edge.", "work_of_separation_J_per_m2": "The energy to part the interface into two relaxed slabs, with the film still strained.", "shortest_distance_across_A": "The shortest distance between an atom of the substrate and one of the film.", "interface_dipole_eV": "How far joining raises the film's levels against the substrate's, from where a common vacuum level puts them."}, "search": ["the learned potential PET-MAD, with D3's dispersion, relaxed 32 placings, and has a work of separation of 0.67 J/m² for this one, against its own bare slabs", "MgTe₂ ends, before relaxing and in one cell of its face, in Te₂, Mg₂ at 0.8 Å, Te₂ at 1.6 Å", "Bi₂Ru₂O₇ ends, before relaxing and in one cell of its face, in BiRu, O at 0.8 Å, O₅ at 1.3 Å, O at 1.8 Å (the cut goes through a plane of Bi₂Ru₂, and leaves it partly filled, with BiRu)"], "other_endings": [], "bonding": "shortest distance across 2.73 Å (Ru–Te, the film's atom first); contacts within 1.17 times their covalent radii and 0.7 Å of both atoms' shortest: Ru–Te 4.0 per nm² at 2.73–2.74 Å", "structure": {"cell_A": [[7.043, 0.0, 0.0], [0.0, 7.043, 0.0], [0.0, 0.0, 51.2]], "symbols": "Te Te Mg Mg Te Te Te Te Mg Mg Te Te Te Te Mg Mg Te Te Te Te Mg Mg Te Te Te Te Mg Mg Te Te Te Te Mg Mg Te Te Te Te Mg Mg Te Te Bi Ru O O O O O O O Bi Bi Ru Ru O O O O O O O Bi Bi Ru Ru O O O O O O O Bi Bi Ru Ru O O O O O O O Bi Bi Ru Ru O O O O O O O Bi Ru", "substrate_atoms": 42, "positions_from_the_learned_potential_A": [[4.35, 6.11, 6.89], [6.22, 2.59, 6.89], [6.91, 7.02, 7.97], [3.66, 3.49, 7.97], [2.73, 0.72, 8.42], [0.8, 4.24, 8.42], [4.34, 4.35, 10.55], [6.22, 0.83, 10.56], [0.04, 3.55, 11.24], [3.48, 0.03, 11.24], [2.72, 2.72, 12.08], [0.8, 6.25, 12.08], [4.32, 6.25, 14.01], [6.25, 2.72, 14.01], [0.0, 0.0, 14.8], [3.52, 3.52, 14.8], [2.72, 0.8, 15.6], [0.8, 4.32, 15.6], [4.32, 4.32, 17.53], [6.25, 0.8, 17.53], [0.0, 3.52, 18.33], [3.52, 0.0, 18.33], [2.72, 2.72, 19.12], [0.8, 6.25, 19.12], [4.32, 6.25, 21.05], [6.25, 2.72, 21.05], [0.0, 0.0, 21.85], [3.52, 3.52, 21.85], [2.72, 0.8, 22.64], [0.8, 4.32, 22.64], [4.32, 4.32, 24.57], [6.25, 0.8, 24.57], [7.0, 3.49, 25.39], [3.57, 7.04, 25.39], [2.7, 2.7, 26.12], [0.83, 6.21, 26.1], [4.38, 6.37, 28.25], [6.29, 2.81, 28.2], [0.14, 0.09, 28.64], [3.59, 3.59, 28.69], [2.72, 0.93, 29.89], [1.15, 4.6, 29.6], [3.59, 3.77, 44.31], [0.98, 0.26, 44.12], [6.16, 0.25, 43.75], [5.63, 3.77, 43.94], [1.11, 5.75, 43.18], [3.82, 1.81, 43.24], [3.82, 5.74, 43.23], [1.1, 1.81, 43.19], [2.53, 3.78, 42.44], [5.83, 5.52, 42.37], [5.83, 2.03, 42.37], [2.43, 2.01, 41.77], [2.44, 5.54, 41.77], [2.41, 0.25, 40.94], [5.91, 0.25, 40.92], [3.9, 5.25, 40.53], [1.06, 2.32, 40.46], [1.06, 5.23, 40.46], [3.9, 2.3, 40.53], [5.95, 3.78, 39.89], [0.61, 0.24, 39.35], [4.25, 0.26, 39.34], [4.22, 3.78, 39.25], [0.64, 3.78, 39.26], [2.42, 3.78, 38.42], [2.42, 0.25, 37.95], [4.53, 2.33, 37.96], [0.32, 5.22, 37.97], [0.34, 2.36, 37.94], [4.51, 5.19, 37.94], [5.94, 0.26, 37.48], [2.43, 2.07, 36.61], [2.41, 5.5, 36.59], [5.93, 5.52, 36.63], [5.94, 2.04, 36.65], [5.94, 3.78, 36.02], [2.42, 3.74, 35.08], [0.38, 1.73, 35.38], [4.48, 5.91, 35.4], [4.48, 1.65, 35.43], [0.36, 5.94, 35.43], [2.42, 0.25, 34.93], [4.25, 3.8, 33.61], [0.69, 3.7, 33.6], [0.67, 0.29, 34.11], [4.17, 0.28, 34.11], [5.94, 0.36, 33.5], [5.9, 3.54, 32.01], [0.91, 6.02, 32.71], [4.0, 1.74, 32.78], [4.04, 6.01, 32.59], [0.84, 1.71, 32.69], [2.48, 4.02, 32.37], [5.9, 1.51, 31.62], [2.41, 5.89, 31.68]], "relaxed_positions_A": [[4.35, 6.11, 6.89], [6.22, 2.59, 6.89], [6.91, 7.02, 7.97], [3.66, 3.49, 7.97], [2.73, 0.72, 8.42], [0.8, 4.24, 8.42], [4.34, 4.35, 10.55], [6.22, 0.83, 10.56], [0.04, 3.55, 11.24], [3.48, 0.03, 11.24], [2.72, 2.72, 12.08], [0.8, 6.25, 12.08], [4.32, 6.25, 14.01], [6.25, 2.72, 14.01], [0.0, 0.0, 14.8], [3.52, 3.52, 14.8], [2.72, 0.8, 15.6], [0.8, 4.32, 15.6], [4.32, 4.32, 17.53], [6.25, 0.8, 17.53], [0.0, 3.52, 18.33], [3.52, 0.0, 18.33], [2.72, 2.72, 19.12], [0.8, 6.25, 19.12], [4.32, 6.25, 21.05], [6.25, 2.72, 21.05], [0.0, 0.0, 21.85], [3.52, 3.52, 21.85], [2.72, 0.8, 22.64], [0.8, 4.32, 22.64], [4.32, 4.32, 24.57], [6.25, 0.8, 24.57], [7.0, 3.5, 25.4], [3.58, 7.03, 25.42], [2.7, 2.7, 26.12], [0.83, 6.23, 26.11], [4.39, 6.39, 28.31], [6.28, 2.82, 28.16], [0.18, 0.12, 28.66], [3.59, 3.62, 28.68], [2.72, 0.93, 30.0], [1.14, 4.58, 29.64], [3.61, 3.77, 44.38], [1.0, 0.26, 44.19], [6.18, 0.25, 43.83], [5.65, 3.77, 44.01], [1.13, 5.75, 43.26], [3.84, 1.81, 43.31], [3.85, 5.74, 43.31], [1.12, 1.81, 43.26], [2.55, 3.78, 42.52], [5.85, 5.52, 42.44], [5.85, 2.04, 42.44], [2.45, 2.01, 41.84], [2.46, 5.54, 41.85], [2.43, 0.25, 41.02], [5.94, 0.25, 41.0], [3.92, 5.25, 40.6], [1.08, 2.33, 40.53], [1.08, 5.24, 40.53], [3.92, 2.3, 40.6], [5.97, 3.78, 39.96], [0.63, 0.25, 39.43], [4.27, 0.26, 39.42], [4.25, 3.78, 39.33], [0.66, 3.78, 39.33], [2.44, 3.78, 38.49], [2.44, 0.26, 38.03], [4.55, 2.34, 38.04], [0.34, 5.22, 38.04], [0.36, 2.36, 38.01], [4.53, 5.19, 38.01], [5.96, 0.26, 37.55], [2.45, 2.08, 36.68], [2.43, 5.52, 36.65], [5.96, 5.51, 36.73], [5.97, 2.03, 36.74], [5.96, 3.77, 36.1], [2.44, 3.75, 35.17], [0.39, 1.73, 35.44], [4.54, 5.95, 35.47], [4.52, 1.68, 35.46], [0.36, 5.95, 35.49], [2.45, 0.25, 34.9], [4.27, 3.79, 33.7], [0.7, 3.72, 33.67], [0.68, 0.29, 34.2], [4.21, 0.29, 34.18], [5.97, 0.31, 33.49], [5.92, 3.56, 32.13], [0.95, 6.11, 32.74], [4.03, 1.78, 32.86], [3.99, 6.1, 32.66], [0.86, 1.74, 32.8], [2.5, 4.02, 32.43], [5.93, 1.52, 31.68], [2.42, 5.85, 31.7]], "largest_force_eV_per_A": 0.079}, "notes_on_the_results": {"warnings": ["Alone, the slab of Bi₂Ru₂O₇ has rearranged, moving an atom of O by 2.0 Å. Its bare levels are that slab's, and the work is measured against it.", "The joined cell is the search's own, and wasn't started again from the lower bare film, so it may not be the lowest. A lower one would have a higher work, and could have another line-up and dipole.", "The comparison with measurements had each search's own bare slabs and joined cell, so it doesn't test a work that is found this way."], "why_null": "Values of electron_barrier_eV, hole_barrier_eV and interface_dipole_eV that aren't known to be sound are left out."}, "run_times": ["structure search with the learned potential PET-MAD and D3 (97 atoms): 367 s on 16 vCPUs (AMD EPYC).", "r²SCAN+rVV10 potentials and edges of a bulk crystal in our DFT code (12 atoms): 6 s on 16 vCPUs (AMD EPYC).", "HSE06 band edges of a bulk crystal in our DFT code (12 atoms): 18 s on 16 vCPUs (AMD EPYC).", "r²SCAN+rVV10 relaxation of a slab in our DFT code, 3 runs (42 to 97 atoms): 27 to 152 s each on 16 vCPUs (AMD EPYC).", "r²SCAN+rVV10 single point of a slab in our DFT code, 3 runs (42 to 97 atoms): 90 to 402 s each on 16 vCPUs (Intel Xeon).", "r²SCAN+rVV10 relaxation of the film that starts from the table's slab in our DFT code (55 atoms): 358 s on 16 vCPUs (Intel Xeon).", "r²SCAN+rVV10 single point of the film that starts from the table's slab in our DFT code (55 atoms): 187 s on 16 vCPUs (Intel Xeon).", "HSE06 band edges of MgTe₂, at listed points and over the zone, in our DFT code (12 atoms): 14 s on 16 vCPUs (AMD EPYC)."]}